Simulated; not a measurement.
{"series": "Diffusion of O along grain boundaries of Co (hcp)", "what_changes": "the boundary", "about": "These values are gathered from the members' own records, and the series may have further members that aren't given here. A pair of members is compared in the methods that have both. The methods disagree on it if two put it in opposite orders, each by more than any stated margin, and it's otherwise too close to tell if one is within that margin. Signs are counted likewise. A percentage is null where the mean size is within the margin. Agreement between methods doesn't show that they're right.", "quantities": [{"quantity": "activation energy in the easiest direction, in eV", "methods_and_checks": ["Each activation energy counts from the lowest state in its own cell, so a boundary that binds the mover can have a higher one than the crystal and still carry more. H, B, C, N and O were made to travel only as interstitials. This sort missed its lab check, of activation energies in metals. Differences between guests in one metal were off by 0.41 eV, or 148% of their measured size. Differences between metals' self-diffusion were off by 0.50 eV, or 54% of their measured size. Most guests' measurements are of the triple product, which includes segregation, and were compared with the route's top over the guest in the perfect crystal. The median of three of our higher-energy boundaries stood for a polycrystal. Each was taken in its easiest direction, though a real polycrystal needs the harder ones too."], "members": [{"member": "(10-11)[1-210] symmetric tilt boundary"}, {"member": "(11-21)[1-100] symmetric tilt boundary"}, {"member": "(10-13)[1-210] symmetric tilt boundary"}, {"member": "(10-12)[1-210] symmetric tilt boundary"}, {"member": "(11-22)[1-100] symmetric tilt boundary"}, {"member": "Σ7 (21-30)[0001] symmetric tilt boundary"}, {"member": "Σ13 (31-40)[0001] symmetric tilt boundary"}]}, {"quantity": "segregation energy of the lowest state, in eV (negative where it's bound)", "methods_and_checks": ["Each activation energy counts from the lowest state in its own cell, so a boundary that binds the mover can have a higher one than the crystal and still carry more. H, B, C, N and O were made to travel only as interstitials. This sort missed its lab check, of activation energies in metals. Differences between guests in one metal were off by 0.41 eV, or 148% of their measured size. Differences between metals' self-diffusion were off by 0.50 eV, or 54% of their measured size. Most guests' measurements are of the triple product, which includes segregation, and were compared with the route's top over the guest in the perfect crystal. The median of three of our higher-energy boundaries stood for a polycrystal. Each was taken in its easiest direction, though a real polycrystal needs the harder ones too."], "members": [{"member": "(10-11)[1-210] symmetric tilt boundary"}, {"member": "(11-21)[1-100] symmetric tilt boundary"}, {"member": "(10-13)[1-210] symmetric tilt boundary"}, {"member": "(10-12)[1-210] symmetric tilt boundary"}, {"member": "(11-22)[1-100] symmetric tilt boundary"}, {"member": "Σ7 (21-30)[0001] symmetric tilt boundary"}, {"member": "Σ13 (31-40)[0001] symmetric tilt boundary"}]}, {"quantity": "activation energy in the easiest direction less the perfect crystal's, in eV", "methods_and_checks": ["Each activation energy counts from the lowest state in its own cell, so a boundary that binds the mover can have a higher one than the crystal and still carry more. H, B, C, N and O were made to travel only as interstitials. This sort missed its lab check, of activation energies in metals. Differences between guests in one metal were off by 0.41 eV, or 148% of their measured size. Differences between metals' self-diffusion were off by 0.50 eV, or 54% of their measured size. Most guests' measurements are of the triple product, which includes segregation, and were compared with the route's top over the guest in the perfect crystal. The median of three of our higher-energy boundaries stood for a polycrystal. Each was taken in its easiest direction, though a real polycrystal needs the harder ones too."], "members": [{"member": "(10-11)[1-210] symmetric tilt boundary"}, {"member": "(11-21)[1-100] symmetric tilt boundary"}, {"member": "(10-13)[1-210] symmetric tilt boundary"}, {"member": "(10-12)[1-210] symmetric tilt boundary"}, {"member": "(11-22)[1-100] symmetric tilt boundary"}, {"member": "Σ7 (21-30)[0001] symmetric tilt boundary"}, {"member": "Σ13 (31-40)[0001] symmetric tilt boundary"}]}, {"quantity": "activation energy of that mover's dilute flux in the easiest direction less the perfect crystal's, in eV (with the segregation energy counted)", "methods_and_checks": ["Each activation energy counts from the lowest state in its own cell, so a boundary that binds the mover can have a higher one than the crystal and still carry more. H, B, C, N and O were made to travel only as interstitials. This sort missed its lab check, of activation energies in metals. Differences between guests in one metal were off by 0.41 eV, or 148% of their measured size. Differences between metals' self-diffusion were off by 0.50 eV, or 54% of their measured size. Most guests' measurements are of the triple product, which includes segregation, and were compared with the route's top over the guest in the perfect crystal. The median of three of our higher-energy boundaries stood for a polycrystal. Each was taken in its easiest direction, though a real polycrystal needs the harder ones too."], "members": [{"member": "(10-11)[1-210] symmetric tilt boundary"}, {"member": "(11-21)[1-100] symmetric tilt boundary"}, {"member": "(10-13)[1-210] symmetric tilt boundary"}, {"member": "(10-12)[1-210] symmetric tilt boundary"}, {"member": "(11-22)[1-100] symmetric tilt boundary"}, {"member": "Σ7 (21-30)[0001] symmetric tilt boundary"}, {"member": "Σ13 (31-40)[0001] symmetric tilt boundary"}]}]}